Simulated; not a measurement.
{"formula": "CmO(OH)", "space_group": "P2_1/m", "property": "orbital make-up of the electronic states", "method": {"name": "r²SCAN, with Löwdin's projections of the states", "program": "our DFT code", "known_error": "In our tests on 61 crystals, our DFT code and VASP agreed within 0.05 eV on a centre and 1 point on a share nine times in ten, but another choice of orbitals often changes a share by 10 to 60% of itself, and typically moves a centre by 0.1 eV, or by 0.3 for an early metal's d and 0.7 for a metal's p."}, "notes": ["Our DFT code projects the states on free atoms' orbitals, made orthogonal by Löwdin's method, and our own script averages over energy, so counts and shares are approximate.", "A shell's centre is the mean energy of the middle 80% of its filled states, over all its element's atoms, and its marks are the means around their 10% and 90% points. Its count includes its share of the bonds, so a formally empty shell has one too.", "What a shell has below the lowest energy that is counted, as in the 2s bands of N, O and F, is left out, so its count can be short.", "Energies are from the valence-band top, and states are counted down to −12 eV. A shell may have gaps between its marks, so its centre is a mean and needn't be a level. Weight in a distant band can pull a mark far out, and the centre too.", "In reality the 5f states of Cm are much changed by spin–orbit coupling and by correlation, which are left out, so their figures are only a rough guide.", "The shares of the highest filled and the lowest empty state are means over any states that are degenerate with them. Those within 0.3 eV can differ, since a flatter band nearby can outweigh that state.", "The d shell of Cm is wide enough to take in part of the neighbours' states, so its weight in the filled states can be too high.", "The remaining notes are on the crystal's structure and ground state.", "Nearly all the compounds of Cm from which the hull is built are copies of like elements' compounds, so a missing competing phase is likelier than usual.", "The gap in r²SCAN is typically 20 to 30% too narrow, by our tests.", "With spin–orbit coupling a gap in r²SCAN is usually too narrow, so it needn't be nearer the real one than the gap without.", "r²SCAN can choose the wrong magnetic order, or give one to a crystal that really has none."], "caution": "Some of these results are doubtful; see the notes after them.", "structure": {"cell": {"a": 4.39, "b": 3.795, "c": 6.23, "beta": 108.64}, "sites": [["Cm", "2e", 0.1642, 0.25, 0.3082], ["O", "2e", 0.7378, 0.25, 0.4576], ["O", "2e", 0.7427, 0.25, 0.9389], ["H", "2e", 0.5193, 0.25, 0.9289]], "relaxed_in": "r²SCAN", "starting_structure": "a guess, made by putting other elements into another crystal's structure, with its cell estimated from like compounds, by learned potentials and a fit to DFT's volumes"}, "values": {"filled_shells": {"Cm 6d": {"electrons_per_atom": 1.2, "centre_eV": -3.08, "lower_mark_eV": -5.3, "upper_mark_eV": -1.3}, "Cm 5f": {"electrons_per_atom": 7.1, "centre_eV": -0.78, "lower_mark_eV": -2.3, "upper_mark_eV": -0.2}, "O 2p": {"electrons_per_atom": 4.9, "centre_eV": -2.99, "lower_mark_eV": -5.9, "upper_mark_eV": -1.2}, "H 1s": {"electrons_per_atom": 0.3, "centre_eV": -6.53, "lower_mark_eV": -7.0, "upper_mark_eV": -5.4}}, "shares_within_0.3_eV_of_the_valence_band_top_percent": {"Cm 5f": 68, "O 2p": 27, "Cm 6d": 3, "the rest": 2}, "shares_within_0.3_eV_of_the_conduction_band_bottom_percent": {"Cm 5f": 18, "H 1s": 13, "O 2p": 5, "Cm 6d": 1, "the rest": 63}, "shares_of_the_highest_filled_state_percent": {"Cm 5f": 66, "O 2p": 29, "Cm 6d": 4, "the rest": 1}, "shares_of_the_lowest_empty_state_percent": {"H 1s": 13, "Cm 5f": 13, "O 2p": 3, "Cm 6d": 1, "the rest": 71}}, "ground_state": {"method": "r²SCAN", "program": "our DFT code", "energy_above_hull_meV_per_atom": 0, "magnetic_order": "antiferromagnetic"}, "notes_on_the_results": {"notes": ["The rest of the states lies in shells that aren't named, such as most elements' outer s, or in no orbital, as between the atoms. At the conduction-band bottom it is so large that the named shells are a poor description. Most metals' empty p shells aren't projected on, so their neighbours' counts and shares take in part of that weight."]}, "run_times": {"this_property": ["Our DFT code, r²SCAN single point with density of states (8 atoms, 210 k-points, 1,950-point k-mesh for the density of states, spin-polarised): 53 s on 16 vCPUs (AMD EPYC)."]}}